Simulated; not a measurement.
{"material": "P6₃/mmc Ti₂AlN(0001) on Pnma La₂TiO₅(001)", "family": "metals on semiconductors and insulators", "design": {"substrate": "La2TiO5", "film": "Ti2AlN", "fit": 1}, "method": "One abrupt interface between two stoichiometric slabs in vacuum, at 0 K, with the film strained to the substrate. Indices are on the axes of each space group's standard setting. Each crystal was relaxed beforehand in r²SCAN+rVV10 in VASP. The learned potential PET-MAD ranked its faces and endings, and with D3 chose the arrangement, and but for magnetic metals and some other magnets set the film's thinning and inner displacements and each slab's far face, which DFT holds as they are. r²SCAN+rVV10 in our DFT code (PAW, 480 eV, dipole correction) relaxed up to 6 Å on each side of the interface, and the same atoms of each slab alone, for up to three pairs of endings. The values are those of the pair with the highest work of separation less the cost of its two cuts, which is the potential's less what the bare slabs gain in DFT. Band edges are those of the unstrained bulk crystals in HSE06, plus any spin–orbit shift from r²SCAN in VASP, lined up by the atoms' potentials in each slab's middle, and followed to the interface along any field there.", "check_against_measurements": {"summary": "The barriers were compared with published measurements on 249 pairs, whatever face was measured and with a pair's two barriers related by its measured gap, and were 0.45 eV off for electrons and 0.53 for holes (root mean square), with the largest misses on wide gaps. Their differences between two substrates under one metal beat predicting none, though for electrons only narrowly without the gaps of over 5 eV, but those between two metals on one substrate didn't: they were 0.44 eV off against 0.38, though 70% of those measured at 0.2 eV or more had the right sign. The works were compared with those of 62 pairs, mostly from liquid drops on ceramics or glass and then raised by 28% (the median by which the solid metals' calculated surface energies exceed their liquids' measured surface tensions), and were 0.76 J/m² too high on average, most of all on nitrides, SiC and diamond, and their differences were worse than predicting none (1.04 against 0.54 J/m²). The dipole is unchecked. Where two metals' barriers were calculated to differ by 0.65 eV or more, the measured difference was typically a third of that, so a ranking of metals is the calculation's, and may not hold in real contacts. The 25 electron barriers that were calculated at 0.6 eV or less, with 1.5 eV or more for holes, were 0.5 eV too low on average. About a fifth of the library was added after this comparison: most of its magnets, ordered alloys and semimetals, every crystal of over 24 atoms, and those with Pr, Nd or a noble gas. Eleven electron barriers with those metals, seven of them Cr's, were then 0.77 eV off, or 0.43 without Cr on BN, which was 2.2 eV too low. Three more were stopped unfinished.", "properties": {"electron barrier": {"bar": "missed, with an error in a change of substrate of 0.63 eV, against a bar of 0.40 and 1.31 for predicting no change", "least_change_taken_as_resolved": "0.65 eV"}, "hole barrier": {"bar": "missed, with an error in a change of substrate of 0.80 eV, against a bar of 0.40 and 1.71 for predicting no change", "least_change_taken_as_resolved": "0.8 eV"}}, "failed": {"a barrier's change between two metals on one substrate": "an error of 0.44 eV, against a bar of 0.40 and 0.38 for predicting no change", "work of separation": "an error in a change of 1.04 J/m², against a bar of 0.45 and 0.54 for predicting no change"}}, "known_limit": "Against measurements of liquid metals on crystals with a gap, this method's works of separation did worse than predicting no change. They are those of ideal, clean faces, and can be many times the measured ones, above all on diamond, SiC and nitrides.", "warnings": ["Only those faces of La₂TiO₅ that have small cells were tried, so it may have one of lower energy.", "Nothing tests how far the two crystals would react in time, or whether this interface could be grown. Other faces, endings or oxygen contents can give very different values."], "caution": "Some of these results are doubtful; see the notes after them.", "substrate": {"formula": "La2TiO5", "space_group": "Pnma", "lattice_lengths_A": [10.996, 3.919, 11.378], "face": "(001)", "cells_in_the_ending": 1, "outer_planes_before_relaxing": "O, La at 0.3 Å, TiO₂ at 1.0 Å, O at 1.5 Å", "on_the_relaxed_bare_face": "each element's outermost atom lies at a depth of 0.0 Å for O, 0.4 Å for La and 0.9 Å for Ti", "hse06_gap_eV": 5.09, "r2scan_rvv10_gap_without_spin_orbit_coupling_eV": 3.82, "spin_orbit_coupling_included": true, "bare_ionisation_energy_eV": 6.3, "bare_electron_affinity_eV": 1.21}, "film": {"formula": "Ti2AlN", "space_group": "P6_3/mmc", "lattice_lengths_A": [2.975, 2.975, 13.605], "face": "(0001)", "cells_in_the_ending": 1, "outer_planes_before_relaxing": "Ti, N at 1.2 Å, Ti at 2.3 Å", "on_the_relaxed_bare_face": "each element's outermost atom lies at a depth of 0.0 Å for Ti, 1.1 Å for N and 4.5 Å for Al", "note": "The lattice lengths are the unstrained crystal's, and the bare levels the strained film's.", "bare_work_function_eV": 4.9}, "fit": "11 cells of Ti₂AlN(0001) on 2 of La₂TiO₅(001), with [5-4-10] along [010], in 86.2 Å² and 216 atoms; the film is strained by +4.2% and −1.9% in the plane and −0.5% along its normal", "values": {"electron_barrier_eV": 0.69, "hole_barrier_eV": 4.41, "work_of_separation_J_per_m2": 2.3, "shortest_distance_across_A": 2.02, "interface_dipole_eV": 3.0}, "standard_errors": {}, "definitions": {"electron_barrier_eV": "The substrate's conduction edge less the Fermi level.", "hole_barrier_eV": "The Fermi level less the substrate's valence edge.", "work_of_separation_J_per_m2": "The energy to part the interface into two relaxed slabs, with the film still strained.", "shortest_distance_across_A": "The shortest distance between an atom of the substrate and one of the film.", "interface_dipole_eV": "How far joining raises the film's levels against the substrate's, from where a common vacuum level puts them."}, "search": ["the learned potential PET-MAD, with D3's dispersion, relaxed 96 placings of 6 pairs of endings, and has a work of separation of 2.68 J/m² for this one", "La₂TiO₅ ends, before relaxing and in one cell of its face, in O, La at 0.3 Å, TiO₂ at 1.0 Å, O at 1.5 Å", "Ti₂AlN ends, before relaxing and in one cell of its face, in Ti, N at 1.2 Å, Ti at 2.3 Å"], "other_endings": ["in the same DFT with La₂TiO₅ ending in O, La at 0.5 Å, O at 0.8 Å, TiO at 2.6 Å (the cut goes through a plane of TiO₂, and leaves it partly filled, with O), which ranks 0.76 J/m² behind: electron barrier 0.62 eV, hole barrier 4.48 eV, dipole +3.70 eV and work of separation 1.64 J/m², with a bare ionisation energy of 5.67 eV for La₂TiO₅ and Ti–O nearest across (its joined cell's furthest atom, of O, moved 2.48 Å; less sure, for charge in r²SCAN's own bands, a rearranged joined cell and the start of a reaction or of mixing)", "in the same DFT with Ti₂AlN ending in Al, Ti at 2.2 Å, which ranks 0.87 J/m² behind: electron barrier 1.13 eV, hole barrier 3.97 eV, dipole +1.79 eV and work of separation 1.41 J/m², with a bare work function of 4.13 eV for Ti₂AlN and Al–O nearest across (its joined cell's furthest atom, of O, moved 1.29 Å; less sure, for a rearranged joined cell)"], "bonding": "shortest distance across 2.02 Å (Ti–O, the film's atom first); contacts within 1.17 times their covalent radii and 0.7 Å of both atoms' shortest: Ti–O 13.9 per nm² at 2.02–2.22 Å, Ti–Ti 1.2 per nm² at 2.98 Å", "structure": {"cell_A": [[7.839, 0.0, 0.0], [0.0, 10.996, 0.0], [0.0, 0.0, 48.0]], "symbols": "O La O O Ti O La O O La O Ti O O La O O La O O Ti O La O O La O Ti O O La O O La O O Ti O La O O La O Ti O O La O O La O O Ti O La O O La O Ti O O La O O La O O Ti O La O O La O Ti O O La O O La O O Ti O La O O La O Ti O O La O O La O O Ti O La O O La O Ti O O La O O La O O Ti O La O O La O Ti O O La O Al Ti N Ti Al Ti N Ti Al Ti N Ti Al Ti N Ti Al Ti N Ti Al Ti N Ti Al Ti N Ti Al Ti N Ti Al Ti N Ti Al Ti N Ti Al Ti N Ti Al Ti N Ti Al Ti N Ti Al Ti N Ti Al Ti N Ti Al Ti N Ti Al Ti N Ti Al Ti N Ti Al Ti N Ti Al Ti N Ti Al Ti N Ti Al Ti N Ti", "substrate_atoms": 128, "positions_from_the_learned_potential_A": [[2.94, 2.51, 6.68], [0.98, 3.83, 6.9], [2.94, 5.24, 7.54], [2.95, 8.78, 7.25], [0.97, 8.96, 7.68], [0.98, 10.55, 8.38], [2.94, 1.13, 8.58], [0.98, 2.5, 8.81], [0.98, 7.91, 9.11], [2.94, 6.41, 9.41], [0.98, 5.17, 10.2], [0.99, 3.42, 10.48], [2.94, 2.94, 10.5], [2.94, 10.93, 10.75], [0.98, 9.54, 11.17], [2.94, 8.01, 11.49], [0.98, 3.0, 12.27], [2.94, 1.49, 12.58], [0.98, 0.09, 13.04], [0.98, 8.11, 13.3], [2.94, 7.63, 13.33], [2.94, 5.91, 13.81], [0.98, 4.45, 14.32], [2.94, 3.09, 14.48], [2.94, 8.59, 14.96], [0.98, 9.94, 15.13], [2.94, 0.41, 15.63], [2.94, 2.13, 16.11], [0.98, 2.61, 16.15], [0.98, 5.59, 16.41], [2.94, 6.99, 16.87], [0.98, 8.5, 17.18], [2.94, 2.49, 17.96], [0.98, 4.0, 18.26], [2.94, 5.41, 18.73], [2.94, 8.38, 18.99], [0.98, 8.87, 19.02], [0.98, 10.59, 19.5], [2.94, 1.05, 20.01], [0.98, 2.41, 20.17], [0.98, 7.91, 20.65], [2.94, 6.55, 20.82], [0.98, 5.09, 21.32], [0.98, 3.37, 21.8], [2.94, 2.88, 21.84], [2.94, 10.9, 22.09], [0.98, 9.5, 22.56], [2.94, 7.99, 22.87], [1.0, 3.0, 23.73], [2.94, 1.39, 23.98], [1.01, 0.05, 24.36], [0.99, 8.15, 24.71], [2.79, 7.6, 24.65], [2.68, 5.89, 25.27], [1.01, 4.21, 25.87], [3.25, 3.47, 26.4], [3.17, 8.65, 26.17], [1.04, 10.0, 26.55], [2.83, 0.62, 26.5], [3.09, 2.06, 27.61], [0.85, 2.61, 27.75], [1.2, 5.72, 27.98], [3.27, 6.7, 27.6], [0.13, 8.86, 28.9], [6.86, 2.51, 6.68], [4.9, 3.83, 6.9], [6.86, 5.24, 7.54], [6.87, 8.78, 7.25], [4.89, 8.96, 7.68], [4.9, 10.55, 8.38], [6.86, 1.13, 8.58], [4.9, 2.5, 8.81], [4.9, 7.91, 9.11], [6.86, 6.41, 9.41], [4.9, 5.17, 10.2], [4.91, 3.42, 10.48], [6.86, 2.94, 10.5], [6.86, 10.93, 10.75], [4.9, 9.54, 11.17], [6.86, 8.01, 11.49], [4.9, 3.0, 12.27], [6.86, 1.49, 12.58], [4.9, 0.09, 13.04], [4.9, 8.11, 13.3], [6.86, 7.63, 13.33], [6.86, 5.91, 13.81], [4.9, 4.45, 14.32], [6.86, 3.09, 14.48], [6.86, 8.59, 14.96], [4.9, 9.94, 15.13], [6.86, 0.41, 15.63], [6.86, 2.13, 16.11], [4.9, 2.61, 16.15], [4.9, 5.59, 16.41], [6.86, 6.99, 16.87], [4.9, 8.5, 17.18], [6.86, 2.49, 17.96], [4.9, 4.0, 18.26], [6.86, 5.41, 18.73], [6.86, 8.38, 18.99], [4.9, 8.87, 19.02], [4.9, 10.59, 19.5], [6.86, 1.05, 20.01], [4.9, 2.41, 20.17], [4.9, 7.91, 20.65], [6.86, 6.55, 20.82], [4.9, 5.09, 21.32], [4.9, 3.37, 21.8], [6.86, 2.88, 21.84], [6.86, 10.9, 22.09], [4.9, 9.5, 22.56], [6.86, 7.99, 22.87], [4.88, 3.01, 23.67], [6.87, 1.42, 24.0], [4.9, 10.98, 24.45], [4.92, 7.22, 24.58], [6.76, 7.57, 24.65], [7.11, 5.9, 25.38], [4.92, 4.7, 25.18], [6.62, 3.23, 26.0], [6.67, 8.67, 26.16], [4.92, 10.33, 26.79], [7.03, 0.5, 26.43], [6.88, 2.02, 27.42], [5.01, 1.69, 27.84], [4.6, 5.08, 28.9], [7.01, 6.8, 27.64], [5.21, 7.91, 28.93], [3.05, 9.91, 41.32], [1.89, 8.6, 39.1], [1.41, 10.27, 37.94], [3.08, 9.94, 36.79], [1.91, 8.61, 34.6], [3.05, 9.94, 32.41], [1.38, 10.26, 31.24], [1.8, 8.6, 30.13], [5.19, 7.91, 41.32], [4.02, 6.6, 39.1], [3.55, 8.27, 37.94], [5.22, 7.94, 36.79], [4.05, 6.61, 34.6], [5.21, 7.95, 32.47], [3.52, 8.27, 31.33], [4.08, 6.61, 30.28], [0.2, 8.91, 41.32], [6.87, 7.6, 39.1], [6.4, 9.27, 37.94], [0.23, 8.94, 36.79], [6.9, 7.61, 34.6], [0.22, 8.96, 32.43], [6.37, 9.31, 31.3], [6.85, 7.66, 30.3], [4.47, 4.92, 41.32], [3.31, 3.6, 39.1], [2.84, 5.27, 37.94], [4.51, 4.94, 36.79], [3.34, 3.61, 34.6], [4.51, 4.91, 32.43], [2.83, 5.27, 31.27], [3.41, 3.69, 30.13], [7.32, 5.92, 41.32], [6.16, 4.6, 39.1], [5.69, 6.27, 37.94], [7.36, 5.94, 36.79], [6.19, 4.61, 34.6], [7.38, 5.9, 32.41], [5.71, 6.25, 31.36], [6.13, 4.62, 30.14], [2.34, 6.92, 41.32], [1.17, 5.6, 39.1], [0.7, 7.27, 37.94], [2.37, 6.94, 36.79], [1.2, 5.61, 34.6], [2.35, 6.92, 32.42], [0.7, 7.26, 31.3], [1.16, 5.64, 29.99], [3.76, 1.92, 41.32], [2.6, 0.61, 39.1], [2.13, 2.27, 37.94], [3.79, 1.94, 36.79], [2.62, 0.61, 34.6], [3.81, 1.93, 32.35], [2.15, 2.27, 31.2], [2.6, 0.58, 30.14], [6.61, 2.92, 41.32], [5.45, 1.6, 39.1], [4.98, 3.27, 37.94], [6.64, 2.94, 36.79], [5.47, 1.61, 34.6], [6.68, 2.91, 32.3], [5.0, 3.25, 31.2], [5.42, 1.52, 29.85], [1.62, 3.92, 41.32], [0.46, 2.6, 39.1], [7.83, 4.27, 37.94], [1.66, 3.94, 36.79], [0.49, 2.61, 34.6], [1.65, 3.91, 32.33], [0.02, 4.25, 31.16], [0.56, 2.53, 29.79], [5.9, 10.91, 41.32], [4.74, 9.6, 39.1], [4.26, 0.27, 37.94], [5.93, 10.94, 36.79], [4.76, 9.61, 34.6], [5.92, 10.96, 32.36], [4.25, 0.26, 31.23], [4.68, 9.49, 30.14], [0.91, 0.92, 41.32], [7.59, 10.6, 39.1], [7.11, 1.27, 37.94], [0.94, 0.94, 36.79], [7.61, 10.61, 34.6], [0.93, 0.96, 32.34], [7.1, 1.27, 31.18], [7.56, 10.56, 30.06]], "relaxed_positions_A": [[2.94, 2.51, 6.68], [0.98, 3.83, 6.9], [2.94, 5.24, 7.54], [2.95, 8.78, 7.25], [0.97, 8.96, 7.68], [0.98, 10.55, 8.38], [2.94, 1.13, 8.58], [0.98, 2.5, 8.81], [0.98, 7.91, 9.11], [2.94, 6.41, 9.41], [0.98, 5.17, 10.2], [0.99, 3.42, 10.48], [2.94, 2.94, 10.5], [2.94, 10.93, 10.75], [0.98, 9.54, 11.17], [2.94, 8.01, 11.49], [0.98, 3.0, 12.27], [2.94, 1.49, 12.58], [0.98, 0.09, 13.04], [0.98, 8.11, 13.3], [2.94, 7.63, 13.33], [2.94, 5.91, 13.81], [0.98, 4.45, 14.32], [2.94, 3.09, 14.48], [2.94, 8.59, 14.96], [0.98, 9.94, 15.13], [2.94, 0.41, 15.63], [2.94, 2.13, 16.11], [0.98, 2.61, 16.15], [0.98, 5.59, 16.41], [2.94, 6.99, 16.87], [0.98, 8.5, 17.18], [2.94, 2.49, 17.96], [0.98, 4.0, 18.26], [2.94, 5.41, 18.73], [2.94, 8.38, 18.99], [0.98, 8.87, 19.02], [0.98, 10.59, 19.5], [2.94, 1.05, 20.01], [0.98, 2.41, 20.17], [0.98, 7.91, 20.65], [2.94, 6.55, 20.82], [0.98, 5.09, 21.32], [0.98, 3.37, 21.8], [2.94, 2.88, 21.84], [2.94, 10.9, 22.09], [0.98, 9.5, 22.56], [2.94, 7.99, 22.87], [1.0, 2.99, 23.7], [2.95, 1.42, 24.06], [1.01, 0.04, 24.36], [0.98, 8.09, 24.74], [2.79, 7.55, 24.66], [2.7, 5.85, 25.32], [1.03, 4.19, 25.91], [3.2, 3.22, 26.18], [3.2, 8.65, 26.1], [1.01, 9.99, 26.51], [2.81, 0.54, 26.54], [2.96, 1.99, 27.65], [0.9, 2.53, 27.72], [1.31, 5.68, 27.99], [3.41, 6.76, 27.65], [0.24, 8.76, 28.96], [6.86, 2.51, 6.68], [4.9, 3.83, 6.9], [6.86, 5.24, 7.54], [6.87, 8.78, 7.25], [4.89, 8.96, 7.68], [4.9, 10.55, 8.38], [6.86, 1.13, 8.58], [4.9, 2.5, 8.81], [4.9, 7.91, 9.11], [6.86, 6.41, 9.41], [4.9, 5.17, 10.2], [4.91, 3.42, 10.48], [6.86, 2.94, 10.5], [6.86, 10.93, 10.75], [4.9, 9.54, 11.17], [6.86, 8.01, 11.49], [4.9, 3.0, 12.27], [6.86, 1.49, 12.58], [4.9, 0.09, 13.04], [4.9, 8.11, 13.3], [6.86, 7.63, 13.33], [6.86, 5.91, 13.81], [4.9, 4.45, 14.32], [6.86, 3.09, 14.48], [6.86, 8.59, 14.96], [4.9, 9.94, 15.13], [6.86, 0.41, 15.63], [6.86, 2.13, 16.11], [4.9, 2.61, 16.15], [4.9, 5.59, 16.41], [6.86, 6.99, 16.87], [4.9, 8.5, 17.18], [6.86, 2.49, 17.96], [4.9, 4.0, 18.26], [6.86, 5.41, 18.73], [6.86, 8.38, 18.99], [4.9, 8.87, 19.02], [4.9, 10.59, 19.5], [6.86, 1.05, 20.01], [4.9, 2.41, 20.17], [4.9, 7.91, 20.65], [6.86, 6.55, 20.82], [4.9, 5.09, 21.32], [4.9, 3.37, 21.8], [6.86, 2.88, 21.84], [6.86, 10.9, 22.09], [4.9, 9.5, 22.56], [6.86, 7.99, 22.87], [4.89, 3.0, 23.65], [6.87, 1.42, 24.04], [4.89, 11.0, 24.42], [4.9, 7.14, 24.53], [6.72, 7.52, 24.64], [7.11, 5.86, 25.36], [4.92, 4.64, 25.26], [6.66, 3.17, 25.96], [6.59, 8.71, 26.05], [4.92, 10.34, 26.79], [7.01, 0.51, 26.44], [6.84, 2.04, 27.46], [4.98, 1.77, 27.9], [4.44, 4.92, 29.03], [7.26, 6.94, 27.6], [5.26, 7.77, 28.99], [3.12, 9.82, 41.4], [1.96, 8.51, 39.18], [1.48, 10.17, 38.02], [3.15, 9.84, 36.88], [1.98, 8.51, 34.68], [3.11, 9.84, 32.48], [1.44, 10.16, 31.29], [1.88, 8.5, 30.2], [5.26, 7.82, 41.4], [4.09, 6.51, 39.18], [3.62, 8.17, 38.02], [5.29, 7.84, 36.88], [4.12, 6.51, 34.68], [5.26, 7.85, 32.53], [3.59, 8.18, 31.39], [4.09, 6.49, 30.38], [0.27, 8.82, 41.4], [6.94, 7.51, 39.18], [6.47, 9.17, 38.02], [0.3, 8.84, 36.88], [6.97, 7.51, 34.68], [0.29, 8.85, 32.5], [6.45, 9.21, 31.36], [6.87, 7.53, 30.35], [4.54, 4.82, 41.4], [3.38, 3.51, 39.18], [2.91, 5.17, 38.02], [4.58, 4.84, 36.88], [3.41, 3.52, 34.68], [4.56, 4.81, 32.5], [2.86, 5.15, 31.33], [3.41, 3.58, 30.19], [7.4, 5.82, 41.4], [6.23, 4.51, 39.18], [5.76, 6.17, 38.02], [7.43, 5.84, 36.88], [6.26, 4.51, 34.68], [7.44, 5.79, 32.46], [5.76, 6.13, 31.41], [6.15, 4.55, 30.15], [2.41, 6.82, 41.4], [1.24, 5.51, 39.18], [0.77, 7.17, 38.02], [2.44, 6.84, 36.88], [1.27, 5.51, 34.68], [2.39, 6.82, 32.49], [0.76, 7.14, 31.33], [1.19, 5.5, 30.0], [3.83, 1.82, 41.4], [2.67, 0.51, 39.18], [2.2, 2.17, 38.02], [3.86, 1.84, 36.88], [2.69, 0.52, 34.68], [3.87, 1.84, 32.41], [2.17, 2.16, 31.29], [2.66, 0.51, 30.22], [6.68, 2.82, 41.4], [5.52, 1.51, 39.18], [5.05, 3.17, 38.02], [6.71, 2.84, 36.88], [5.55, 1.52, 34.68], [6.72, 2.81, 32.34], [5.06, 3.14, 31.22], [5.47, 1.42, 29.95], [1.69, 3.82, 41.4], [0.53, 2.51, 39.18], [7.9, 4.17, 38.02], [1.73, 3.84, 36.88], [0.56, 2.52, 34.68], [1.68, 3.81, 32.4], [0.06, 4.15, 31.18], [0.62, 2.48, 29.84], [5.97, 10.82, 41.4], [4.81, 9.5, 39.18], [4.33, 0.17, 38.02], [6.0, 10.84, 36.88], [4.83, 9.51, 34.68], [5.97, 10.86, 32.42], [4.32, 0.17, 31.28], [4.76, 9.42, 30.19], [0.98, 0.82, 41.4], [7.66, 10.5, 39.18], [7.19, 1.17, 38.02], [1.01, 0.84, 36.88], [7.68, 10.51, 34.68], [0.97, 0.85, 32.39], [7.15, 1.18, 31.19], [7.63, 10.45, 30.13]], "largest_force_eV_per_A": 0.041}, "notes_on_the_results": {"warnings": ["The slab of La₂TiO₅ carries a field, by which its levels are put 0.33 eV lower at the interface than in its middle. The values are less sure for that.", "The joined cell has rearranged, moving an atom of O in La₂TiO₅ by 1.5 Å, and another search could end elsewhere.", "The crystals have begun to react or mix, and the values include that. These atoms have lost at least half of their shortest bonds to their own crystal, and are bonded to the other: 1 O of La₂TiO₅ (from La to Ti)."]}, "run_times": ["structure search with the learned potential PET-MAD and D3 (216 atoms): 938 s on 16 vCPUs (AMD EPYC).", "r²SCAN+rVV10 potentials and edges of a bulk crystal in our DFT code (32 atoms): 9 s on 16 vCPUs (AMD EPYC).", "HSE06 band edges of a bulk crystal in our DFT code (32 atoms): 17 s on 60 vCPUs (AMD EPYC).", "r²SCAN+rVV10 relaxation of a slab in our DFT code, 8 runs (88 to 216 atoms): 45 to 4,045 s each on 16 vCPUs (AMD EPYC, Intel Xeon).", "r²SCAN+rVV10 single point of a slab in our DFT code, 3 runs (216 atoms): 452 to 923 s each on 60 vCPUs (AMD EPYC, Intel Xeon).", "r²SCAN+rVV10 single point of a slab in our DFT code, 4 runs (88 to 128 atoms): 94 to 283 s each on 16 vCPUs (AMD EPYC)."]}